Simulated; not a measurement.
{"formula": "BeIn2Se4", "space_group": "I-4", "property": "orbital make-up of the electronic states", "method": {"name": "r²SCAN+rVV10, with Löwdin's projections of the states", "program": "our DFT code", "known_error": "In our tests on 61 crystals, our DFT code and VASP agreed within 0.05 eV on a centre and 1 point on a share nine times in ten, but another choice of orbitals often changes a share by 10 to 60% of itself, and typically moves a centre by 0.1 eV, or by 0.3 for an early metal's d and 0.7 for a metal's p."}, "notes": ["Our DFT code projects the states on free atoms' orbitals, made orthogonal by Löwdin's method, and our own script averages over energy, so counts and shares are approximate.", "A shell's centre is the mean energy of the middle 80% of its filled states, over all its element's atoms, and its marks are the means around their 10% and 90% points. Its count includes its share of the bonds, so a formally empty shell has one too.", "Energies are from the valence-band top, and states are counted down to −17 eV. A shell may have gaps between its marks, so its centre is a mean and needn't be a level. Weight in a distant band can pull a mark far out, and the centre too.", "The shares of the highest filled and the lowest empty state are means over any states that are degenerate with them. Those within 0.3 eV can differ, since a flatter band nearby can outweigh that state.", "The rest of the states lies in shells that aren't named, such as most elements' outer s, or in no orbital, as between the atoms.", "These states are calculated without spin–orbit coupling, which would split In 5p and Se 4p.", "The remaining notes are on the crystal's structure and ground state.", "The gap in r²SCAN+rVV10 is typically 20 to 30% too narrow, by our tests."], "structure": {"cell": {"a": 5.555, "c": 11.368}, "sites": [["Be", "2a", 0, 0, 0], ["In", "2b", 0, 0, 0.5], ["In", "2c", 0, 0.5, 0.25], ["Se", "8g", 0.1982, 0.2473, 0.8756]], "relaxed_in": "r²SCAN+rVV10", "starting_structure": "a guess, made by putting other elements into another crystal's structure, and relaxing or resizing it with learned potentials"}, "values": {"filled_shells": {"In 5s": {"electrons_per_atom": 1.0, "centre_eV": -5.7, "lower_mark_eV": -11.5, "upper_mark_eV": -3.3}, "In 5p": {"electrons_per_atom": 1.6, "centre_eV": null, "lower_mark_eV": null, "upper_mark_eV": -1.3}, "Se 4p": {"electrons_per_atom": 4.5, "centre_eV": -2.28, "lower_mark_eV": -5.0, "upper_mark_eV": -0.6}}, "shares_within_0.3_eV_of_the_valence_band_top_percent": {"Se 4p": 92, "In 5p": 3, "the rest": 5}, "shares_within_0.3_eV_of_the_conduction_band_bottom_percent": {"In 5s": 37, "Se 4p": 36, "In 5p": 2, "the rest": 25}, "shares_of_the_highest_filled_state_percent": {"Se 4p": 94, "In 5p": 1, "the rest": 4}, "shares_of_the_lowest_empty_state_percent": {"In 5s": 40, "Se 4p": 32, "the rest": 28}}, "ground_state": {"method": "r²SCAN+rVV10", "program": "our DFT code", "energy_above_hull_meV_per_atom": 1, "magnetic_order": "none"}, "notes_on_the_results": {"notes": ["Part of In 5p lies far down, among the s bands, which pull its lower mark down to −12.6 eV, and can pull its centre too, which comes out at −4.79 eV, so neither is given as a value."]}, "run_times": {"this_property": ["Our DFT code, r²SCAN+rVV10 single point with density of states (7 atoms, 5×5×5 k-mesh, 11×11×11 k-mesh for the density of states): 31 s on 16 vCPUs (Intel Xeon)."]}}